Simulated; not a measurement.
{"formula": "Cu2HgSnS4", "space_group": "Pmn2_1", "property": "Bader charges", "method": {"name": "r²SCAN, with Bader's analysis of the density", "program": "our DFT code", "known_error": "In our tests on over 100 crystals, our DFT code's and VASP's mean charges of an element differed by 0.01 e in the median, and by about 0.3 e at most, in perchlorates, where our DFT code's match a calculation with all the electrons."}, "notes": ["A Bader charge is not an oxidation state: in a salt it's usually smaller, and in an alloy it also counts how the atoms share the space.", "Our own script averages the atoms' charges, and gives any maximum of the density on a bond between two like atoms of a non-metal or metalloid to those atoms.", "Electrons between the atoms, as in an electride, count as an atom's unless the density has a maximum there.", "The values leave out spin–orbit coupling.", "The remaining notes are on the crystal's structure and ground state.", "r²SCAN puts Cu's and Ag's filled d levels too high, so such a compound's gap is typically 0.6 to 1.1 eV too narrow, and can close."], "structure": {"cell": {"a": 7.854, "b": 6.737, "c": 6.45}, "sites": [["Cu", "4b", 0.2501, 0.1647, 0], ["Hg", "2a", 0, 0.3379, 0.5069], ["Sn", "2a", 0, 0.6733, 1.0004], ["S", "2a", 0, 0.3216, 0.904], ["S", "2a", 0, 0.701, 0.3787], ["S", "4b", 0.2576, 0.1479, 0.3563]], "relaxed_in": "r²SCAN", "starting_structure": "a guess, made by putting other elements into a known structure and scaling its cell"}, "values": {"mean_charges_e": {"Cu": 0.55, "Hg": 0.57, "Sn": 1.51, "S": -0.8}, "mean_basin_volumes_Å3": {"Cu": 14.1, "Hg": 24.2, "Sn": 19.0, "S": 24.8}}, "ground_state": {"method": "r²SCAN", "program": "our DFT code", "energy_above_hull_meV_per_atom": 10, "magnetic_order": "none"}, "run_times": {"this_property": ["Our DFT code, r²SCAN single point with Bader charges (16 atoms, 256 k-points): 23 s on 16 vCPUs (AMD EPYC)."]}}